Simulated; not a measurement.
{"formula": "RbTlS5", "space_group": "Cm", "property": "band gap", "method": {"name": "HSE06, without phonons or spin–orbit coupling, but for the values that name the coupling", "program": "dft", "known_error": "In our tests on 150 semiconductors to which it gave 1 to 4 eV, HSE06 missed the measured gap by 0.3 eV on average, and was up to about 1 eV too narrow in ionic ones."}, "notes": ["HSE06's band edges were sought on its k-mesh, at points where the ground state's bands lie at or near their edges, and where its own levels pointed to a narrower gap. So a place that symmetry doesn't fix is usually taken from those bands, and is only rough.", "The change that spin–orbit coupling makes to the gap is from HSE06 made self-consistent with it.", "In our tests on 16 gaps under 4 eV, HSE06 with the coupling was 0.2 eV narrower than measured on average, and it can be 1 eV narrower in an ionic crystal.", "Coordinates of k are in the reciprocal axes of the conventional cell."], "caution": "The crystal's structure or ground state is in some doubt; see the notes after the results.", "values": {"band_gap_eV": 2.22, "gap_type": "indirect", "valence_top_at": "near k = (0, 0.44, 0.5)", "conduction_bottom_at": "zone-boundary point k = (1, 0, 0)", "least_direct_gap_eV": 2.56, "least_direct_gap_at": "near k = (0.04, 0.39, 0.2)", "band_gap_with_spin_orbit_eV": 2.14, "least_direct_gap_with_spin_orbit_eV": 2.49}, "structure": {"cell": {"a": 10.278, "b": 9.018, "c": 4.331, "beta": 109.13}, "sites": [["Rb", "2a", 0, 0, 0], ["Tl", "2a", 0.3787, 0, 0.8416], ["S", "2a", 0.6961, 0, 0.2133], ["S", "4b", -0.0029, 0.2798, 0.4858], ["S", "4b", 0.196, 0.3133, 0.4939]], "relaxed_in": "r²SCAN+rVV10", "starting_structure": "a guess, made by putting other elements into another crystal's structure, and relaxing or resizing it with learned potentials"}, "ground_state": {"method": "r²SCAN+rVV10", "program": "dft", "energy_above_hull_meV_per_atom": 19, "band_gap_eV": 1.55, "band_gap_with_spin_orbit_eV": 1.48, "magnetic_order": "none"}, "notes_on_the_results": {"notes": ["The remaining notes are on the crystal's structure and ground state.", "The crystal's relaxation moved far from the starting structure."]}, "run_times": {"this_property": ["HSE06 single point with band energies, 2 runs (7 atoms): 18 s (60 k-points, bands at 7 k-points) and 20 s (24 k-points, bands at 3 k-points) on 16 vCPUs (Intel Xeon).", "HSE06+SOC single point with band energies (7 atoms, 24 k-points, bands at 3 k-points): 98 s on 16 vCPUs (Intel Xeon).", "Together these used 36 vCPU-minutes."]}}